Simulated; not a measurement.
{"material": "P4/mbm Hf₃Si₂(100) on P4₂/mnm SnO₂(100)", "family": "metals on semiconductors and insulators", "design": {"substrate": "SnO2", "film": "Hf3Si2", "fit": 1}, "method": "One abrupt interface between two stoichiometric slabs in vacuum, at 0 K, with the film strained to the substrate. Indices are on the axes of each space group's standard setting. Each crystal was relaxed beforehand in r²SCAN+rVV10 in VASP. The learned potential PET-MAD ranked its faces and endings, and with D3 chose the arrangement, and but for magnetic metals and some other magnets set the film's thinning and inner displacements and each slab's far face, which DFT holds as they are. r²SCAN+rVV10 in our DFT code (PAW, 480 eV, dipole correction) relaxed up to 6 Å on each side of the interface, and the same atoms of each slab alone, for up to three pairs of endings. The values are those of the pair with the highest work of separation less the cost of its two cuts, which is the potential's less what the bare slabs gain in DFT. Band edges are those of the unstrained bulk crystals in HSE06, plus any spin–orbit shift from r²SCAN in VASP, lined up by the atoms' potentials in each slab's middle, and followed to the interface along any field there.", "check_against_measurements": {"summary": "The barriers were compared with published measurements on 249 pairs, whatever face was measured and with a pair's two barriers related by its measured gap, and were 0.45 eV off for electrons and 0.53 for holes (root mean square), with the largest misses on wide gaps. Their differences between two substrates under one metal beat predicting none, though for electrons only narrowly without the gaps of over 5 eV, but those between two metals on one substrate didn't: they were 0.44 eV off against 0.38, though 70% of those measured at 0.2 eV or more had the right sign. The works were compared with those of 62 pairs, mostly from liquid drops on ceramics or glass and then raised by 28% (the median by which the solid metals' calculated surface energies exceed their liquids' measured surface tensions), and were 0.76 J/m² too high on average, most of all on nitrides, SiC and diamond, and their differences were worse than predicting none (1.04 against 0.54 J/m²). The dipole is unchecked. Where two metals' barriers were calculated to differ by 0.65 eV or more, the measured difference was typically a third of that, so a ranking of metals is the calculation's, and may not hold in real contacts. The 25 electron barriers that were calculated at 0.6 eV or less, with 1.5 eV or more for holes, were 0.5 eV too low on average. About a fifth of the library was added after this comparison: most of its magnets, ordered alloys and semimetals, every crystal of over 24 atoms, and those with Pr, Nd or a noble gas. Eleven electron barriers with those metals, seven of them Cr's, were then 0.77 eV off, or 0.43 without Cr on BN, which was 2.2 eV too low. Three more were stopped unfinished.", "properties": {"electron barrier": {"bar": "missed, with an error in a change of substrate of 0.63 eV, against a bar of 0.40 and 1.31 for predicting no change", "least_change_taken_as_resolved": "0.65 eV"}, "hole barrier": {"bar": "missed, with an error in a change of substrate of 0.80 eV, against a bar of 0.40 and 1.71 for predicting no change", "least_change_taken_as_resolved": "0.8 eV"}}, "failed": {"a barrier's change between two metals on one substrate": "an error of 0.44 eV, against a bar of 0.40 and 0.38 for predicting no change", "work of separation": "an error in a change of 1.04 J/m², against a bar of 0.45 and 0.54 for predicting no change"}}, "known_limit": "Against measurements of liquid metals on crystals with a gap, this method's works of separation did worse than predicting no change. They are those of ideal, clean faces, and can be many times the measured ones, above all on diamond, SiC and nitrides.", "warnings": ["Nothing tests how far the two crystals would react in time, or whether this interface could be grown. Other faces, endings or oxygen contents can give very different values."], "caution": "Some of these results are doubtful; see the notes after them.", "substrate": {"formula": "SnO2", "space_group": "P4_2/mnm", "lattice_lengths_A": [4.752, 4.752, 3.205], "face": "(100)", "cells_in_the_ending": 1, "outer_planes_before_relaxing": "O, Sn at 0.9 Å, O at 1.8 Å, O at 2.4 Å", "on_the_relaxed_bare_face": "each element's outermost atom lies at a depth of 0.0 Å for O and 1.0 Å for Sn", "hse06_gap_eV": 2.85, "r2scan_rvv10_gap_without_spin_orbit_coupling_eV": 1.75, "spin_orbit_coupling_included": true, "bare_ionisation_energy_eV": 9.28, "bare_electron_affinity_eV": 6.43}, "film": {"formula": "Hf3Si2", "space_group": "P4/mbm", "lattice_lengths_A": [6.986, 6.986, 3.644], "face": "(100)", "cells_in_the_ending": 1, "outer_planes_before_relaxing": "Hf, Si at 0.3 Å, Hf at 1.2 Å, Si at 2.1 Å", "on_the_relaxed_bare_face": "each element's outermost atom lies at a depth of 0.0 Å for Hf and 0.3 Å for Si", "note": "The lattice lengths are the unstrained crystal's, and the bare levels the strained film's.", "bare_work_function_eV": 3.91}, "fit": "3 cells of Hf₃Si₂(100) on 5 of SnO₂(100), with [01-1] along [012], in 76.1 Å² and 180 atoms; the film is strained by +1.7% and −2.0% in the plane and +0.5% along its normal", "values": {"electron_barrier_eV": -0.48, "hole_barrier_eV": 3.34, "work_of_separation_J_per_m2": 3.74, "shortest_distance_across_A": 1.79, "interface_dipole_eV": -2.04}, "standard_errors": {"work_of_separation_J_per_m2": 0.13, "electron_barrier_eV": 0.48, "hole_barrier_eV": 0.48, "interface_dipole_eV": 0.52, "shortest_distance_across_A": 0.07}, "definitions": {"electron_barrier_eV": "The substrate's conduction edge less the Fermi level.", "hole_barrier_eV": "The Fermi level less the substrate's valence edge.", "work_of_separation_J_per_m2": "The energy to part the interface into two relaxed slabs, with the film still strained.", "shortest_distance_across_A": "The shortest distance between an atom of the substrate and one of the film.", "interface_dipole_eV": "How far joining raises the film's levels against the substrate's, from where a common vacuum level puts them.", "standard_errors": "Rough allowances for tied endings, a field in a slab, charge in r²SCAN's bands or a semimetal's gap on the k-mesh. They aren't statistical, and leave out the method's own error."}, "search": ["the learned potential PET-MAD, with D3's dispersion, relaxed 48 placings of 3 pairs of endings, and has a work of separation of 3.85 J/m² for this one", "SnO₂ ends, before relaxing and in one cell of its face, in O, Sn at 0.9 Å, O at 1.8 Å, O at 2.4 Å", "Hf₃Si₂ ends, before relaxing and in one cell of its face, in Hf, Si at 0.3 Å, Hf at 1.2 Å, Si at 2.1 Å"], "other_endings": ["in the same DFT with Hf₃Si₂ ending in Hf, Si at 0.9 Å, Hf at 1.2 Å, Hf at 2.3 Å, which ranks 0.11 J/m² behind: electron barrier −0.53 eV, hole barrier 3.39 eV, dipole −2.41 eV and work of separation 3.47 J/m², with a bare work function of 3.48 eV for Hf₃Si₂ and Hf–O nearest across (its joined cell's furthest atom, of O, moved 2.57 Å; less sure, for charge in r²SCAN's own bands, a negative barrier, a rearranged joined cell and the start of a reaction or of mixing)", "in the same DFT with Hf₃Si₂ ending in Si, Hf at 0.3 Å, Hf at 1.4 Å, Si at 1.8 Å, which ranks 1.21 J/m² behind: electron barrier −0.34 eV, hole barrier 3.19 eV, dipole −1.90 eV and work of separation 2.36 J/m², with a bare work function of 4.19 eV for Hf₃Si₂ and Si–O nearest across (its joined cell's furthest atom, of O, moved 1.48 Å; less sure, for charge in r²SCAN's own bands, a negative barrier, a rearranged joined cell and the start of a reaction or of mixing)", "another pair of endings ties with the first, in this ranking or in the potential's alone, so its values could have come first"], "bonding": "shortest distance across 1.79 Å (Si–O, the film's atom first); contacts within 1.17 times their covalent radii and 0.7 Å of both atoms' shortest: Si–O 1.3 per nm² at 1.79 Å, Hf–O 14.4 per nm² at 1.97–2.26 Å", "structure": {"cell_A": [[-6.41, 4.752, 0.0], [-3.205, -9.504, 0.0], [0.0, 0.0, 48.0]], "symbols": "O Sn O O Sn O O Sn O O Sn O O Sn O O Sn O O Sn O O Sn O O Sn O O Sn O O Sn O O Sn O O Sn O O Sn O O Sn O O Sn O O Sn O O Sn O O Sn O O Sn O O Sn O O Sn O O Sn O O Sn O O Sn O O Sn O O Sn O O Sn O O Sn O O Sn O O Sn O O Sn O O Sn O O Sn O O Sn O O Sn O O Sn O O Sn O O Sn O O Sn O Hf Si Hf Si Hf Hf Si Hf Si Hf Hf Si Hf Si Hf Hf Si Hf Si Hf Hf Si Hf Si Hf Hf Si Hf Si Hf Hf Si Hf Si Hf Hf Si Hf Si Hf Hf Si Hf Si Hf Hf Si Hf Si Hf Hf Si Hf Si Hf Hf Si Hf Si Hf", "substrate_atoms": 120, "positions_from_the_learned_potential_A": [[-6.41, -3.03, 7.4], [-4.81, -2.43, 8.44], [-6.41, -1.33, 9.3], [-4.81, -3.78, 9.96], [-6.41, -4.75, 10.84], [-4.81, -0.93, 11.75], [-6.41, -3.3, 12.3], [-4.81, -2.38, 13.21], [-6.41, -1.45, 14.14], [-4.81, -3.83, 14.66], [-6.41, -4.75, 15.59], [-4.81, -0.92, 16.51], [-6.41, -3.3, 17.04], [-4.81, -2.38, 17.96], [-6.41, -1.45, 18.89], [-4.81, -3.83, 19.42], [-6.41, -4.75, 20.34], [-4.82, -0.9, 21.26], [-6.45, -3.29, 21.83], [-4.83, -2.35, 22.65], [-6.42, -1.41, 23.72], [-4.85, -3.7, 24.13], [-6.35, -4.75, 25.23], [-3.69, 0.66, 27.77], [-6.41, 1.73, 7.4], [-4.81, 2.32, 8.44], [-6.41, 3.43, 9.3], [-4.81, 0.97, 9.96], [-6.41, 0.01, 10.84], [-8.01, -5.68, 11.75], [-6.41, 1.45, 12.3], [-4.81, 2.38, 13.21], [-6.41, 3.3, 14.14], [-4.81, 0.92, 14.66], [-6.41, 0.0, 15.59], [-8.01, -5.68, 16.51], [-6.41, 1.45, 17.04], [-4.81, 2.38, 17.96], [-6.41, 3.3, 18.89], [-4.81, 0.92, 19.42], [-6.41, 0.0, 20.34], [-8.01, -5.66, 21.32], [-6.38, 1.45, 21.83], [-4.78, 2.38, 22.75], [-6.45, 3.28, 23.68], [-4.79, 0.96, 24.26], [-6.42, 0.09, 25.14], [-4.88, 3.57, 25.95], [-3.21, -3.03, 7.4], [-1.6, -2.43, 8.44], [-3.2, -1.33, 9.3], [-1.6, -3.78, 9.96], [-3.21, -4.75, 10.84], [-1.6, -0.93, 11.75], [-3.2, -3.3, 12.3], [-1.6, -2.38, 13.21], [-3.2, -1.45, 14.14], [-1.6, -3.83, 14.66], [-3.2, -4.75, 15.59], [-1.6, -0.92, 16.51], [-3.2, -3.3, 17.04], [-1.6, -2.38, 17.96], [-3.2, -1.45, 18.89], [-1.6, -3.83, 19.42], [-3.2, -4.75, 20.34], [-1.59, -0.91, 21.25], [-3.22, -3.32, 21.78], [-1.61, -2.39, 22.62], [-3.19, -1.44, 23.51], [-1.61, -3.76, 24.18], [-3.28, -4.62, 25.01], [-0.88, -0.05, 26.94], [-3.21, 1.73, 7.4], [-4.81, -7.18, 8.44], [-6.41, -6.08, 9.3], [-1.6, 0.97, 9.96], [-3.21, 0.01, 10.84], [-4.81, -5.68, 11.75], [-3.2, 1.45, 12.3], [-4.81, -7.13, 13.21], [-6.41, -6.2, 14.14], [-1.6, 0.92, 14.66], [-3.2, 0.0, 15.59], [-4.81, -5.68, 16.51], [-3.2, 1.45, 17.04], [-4.81, -7.13, 17.96], [-6.41, -6.2, 18.89], [-1.6, 0.92, 19.42], [-3.2, 0.0, 20.34], [-4.81, -5.67, 21.31], [-3.19, 1.42, 21.87], [-4.81, -7.14, 22.75], [-6.38, -6.19, 23.71], [-1.57, 0.93, 24.35], [-3.23, -0.2, 25.14], [-5.35, -7.03, 27.17], [-3.21, -7.78, 7.4], [-8.01, -2.43, 8.44], [-3.2, -6.08, 9.3], [-8.01, -3.78, 9.96], [-3.21, -9.5, 10.84], [-8.01, -0.93, 11.75], [-3.2, -8.05, 12.3], [-8.01, -2.38, 13.21], [-3.2, -6.2, 14.14], [-8.01, -3.83, 14.66], [0.0, 0.0, 15.59], [-8.01, -0.92, 16.51], [-3.2, -8.05, 17.04], [-8.01, -2.38, 17.96], [-3.2, -6.2, 18.89], [-8.01, -3.83, 19.42], [0.0, 0.0, 20.34], [-8.01, -0.89, 21.32], [-3.19, -8.11, 21.91], [-8.01, -2.35, 22.76], [-3.21, -6.21, 23.7], [-7.99, -3.7, 24.44], [-9.57, -4.78, 25.07], [-2.22, -5.85, 27.44], [-2.72, -0.79, 40.6], [-8.43, -1.35, 40.33], [-3.27, -3.67, 39.57], [-4.46, -1.29, 38.62], [-7.0, -0.23, 38.26], [-2.2, -1.8, 37.25], [-2.87, -4.45, 36.88], [-4.86, -0.5, 36.0], [-3.66, -2.89, 35.16], [-7.52, 0.78, 34.81], [-2.71, -0.8, 33.73], [-2.06, -6.06, 33.38], [-3.26, -3.67, 32.56], [-4.45, -1.27, 31.67], [-7.02, -0.22, 31.29], [-2.17, -1.76, 30.28], [-2.9, -4.37, 30.0], [-4.79, -0.45, 28.98], [-3.6, -2.82, 28.23], [-7.59, 0.72, 27.94], [-9.13, -3.96, 40.6], [-5.23, 0.24, 40.33], [-6.47, 2.67, 39.57], [-1.26, 0.29, 38.62], [-3.8, 1.36, 38.26], [-8.61, -4.97, 37.25], [-6.07, 1.89, 36.88], [-1.66, 1.08, 36.0], [-0.45, -1.31, 35.16], [-4.31, 2.36, 34.81], [-9.12, -3.97, 33.73], [-5.26, 0.28, 33.38], [-6.46, 2.67, 32.53], [-1.26, 0.32, 31.65], [-3.8, 1.37, 31.35], [-8.66, -4.99, 30.23], [-6.03, 1.84, 29.92], [-1.79, 1.04, 28.63], [-0.54, -1.37, 28.08], [-4.35, 2.62, 27.65], [-5.92, -2.38, 40.6], [-5.23, -7.68, 40.33], [-6.47, -5.25, 39.57], [-7.67, -2.88, 38.62], [-3.8, -6.56, 38.26], [-5.41, -3.39, 37.25], [-6.07, -6.03, 36.88], [-8.07, -2.09, 36.0], [-6.86, -4.47, 35.16], [-4.31, -5.56, 34.81], [-5.92, -2.39, 33.73], [-5.26, -7.64, 33.38], [-6.48, -5.26, 32.54], [-7.69, -2.88, 31.68], [-3.82, -6.56, 31.23], [-5.4, -3.36, 30.32], [-6.11, -6.01, 29.94], [-8.08, -2.12, 29.03], [-6.83, -4.35, 28.31], [-4.29, -5.41, 27.73]], "relaxed_positions_A": [[-6.41, -3.03, 7.4], [-4.81, -2.43, 8.44], [-6.41, -1.33, 9.3], [-4.81, -3.78, 9.96], [-6.41, -4.75, 10.84], [-4.81, -0.93, 11.75], [-6.41, -3.3, 12.3], [-4.81, -2.38, 13.21], [-6.41, -1.45, 14.14], [-4.81, -3.83, 14.66], [-6.41, -4.75, 15.59], [-4.81, -0.92, 16.51], [-6.41, -3.3, 17.04], [-4.81, -2.38, 17.96], [-6.41, -1.45, 18.89], [-4.81, -3.83, 19.42], [-6.41, -4.75, 20.34], [-4.82, -0.91, 21.24], [-6.44, -3.29, 21.81], [-4.81, -2.34, 22.66], [-6.4, -1.41, 23.7], [-4.79, -3.72, 24.09], [-6.32, -4.79, 25.22], [-3.71, 0.66, 27.83], [-6.41, 1.73, 7.4], [-4.81, 2.32, 8.44], [-6.41, 3.43, 9.3], [-4.81, 0.97, 9.96], [-6.41, 0.01, 10.84], [-8.01, -5.68, 11.75], [-6.41, 1.45, 12.3], [-4.81, 2.38, 13.21], [-6.41, 3.3, 14.14], [-4.81, 0.92, 14.66], [-6.41, 0.0, 15.59], [-8.01, -5.68, 16.51], [-6.41, 1.45, 17.04], [-4.81, 2.38, 17.96], [-6.41, 3.3, 18.89], [-4.81, 0.92, 19.42], [-6.41, 0.0, 20.34], [-8.01, -5.68, 21.29], [-6.37, 1.45, 21.8], [-4.78, 2.38, 22.75], [-6.44, 3.3, 23.66], [-4.79, 0.95, 24.24], [-6.42, 0.08, 25.13], [-4.88, 3.53, 25.95], [-3.21, -3.03, 7.4], [-1.6, -2.43, 8.44], [-3.2, -1.33, 9.3], [-1.6, -3.78, 9.96], [-3.21, -4.75, 10.84], [-1.6, -0.93, 11.75], [-3.2, -3.3, 12.3], [-1.6, -2.38, 13.21], [-3.2, -1.45, 14.14], [-1.6, -3.83, 14.66], [-3.2, -4.75, 15.59], [-1.6, -0.92, 16.51], [-3.2, -3.3, 17.04], [-1.6, -2.38, 17.96], [-3.2, -1.45, 18.89], [-1.6, -3.83, 19.42], [-3.2, -4.75, 20.34], [-1.59, -0.92, 21.23], [-3.2, -3.29, 21.74], [-1.6, -2.38, 22.63], [-3.18, -1.41, 23.5], [-1.6, -3.76, 24.14], [-3.24, -4.63, 25.03], [-0.86, -0.01, 27.02], [-3.21, 1.73, 7.4], [-4.81, -7.18, 8.44], [-6.41, -6.08, 9.3], [-1.6, 0.97, 9.96], [-3.21, 0.01, 10.84], [-4.81, -5.68, 11.75], [-3.2, 1.45, 12.3], [-4.81, -7.13, 13.21], [-6.41, -6.2, 14.14], [-1.6, 0.92, 14.66], [-3.2, 0.0, 15.59], [-4.81, -5.68, 16.51], [-3.2, 1.45, 17.04], [-4.81, -7.13, 17.96], [-6.41, -6.2, 18.89], [-1.6, 0.92, 19.42], [-3.2, 0.0, 20.34], [-4.81, -5.69, 21.27], [-3.19, 1.41, 21.85], [-4.79, -7.15, 22.75], [-6.38, -6.21, 23.66], [-1.55, 0.94, 24.34], [-3.2, -0.15, 25.14], [-5.41, -7.02, 27.18], [-3.21, -7.78, 7.4], [-8.01, -2.43, 8.44], [-3.2, -6.08, 9.3], [-8.01, -3.78, 9.96], [-3.21, -9.5, 10.84], [-8.01, -0.93, 11.75], [-3.2, -8.05, 12.3], [-8.01, -2.38, 13.21], [-3.2, -6.2, 14.14], [-8.01, -3.83, 14.66], [0.0, 0.0, 15.59], [-8.01, -0.92, 16.51], [-3.2, -8.05, 17.04], [-8.01, -2.38, 17.96], [-3.2, -6.2, 18.89], [-8.01, -3.83, 19.42], [0.0, 0.0, 20.34], [-8.01, -0.91, 21.29], [-3.18, -8.1, 21.87], [-8.0, -2.37, 22.76], [-3.2, -6.2, 23.66], [-7.98, -3.72, 24.42], [-9.55, -4.8, 25.11], [-2.28, -5.93, 27.47], [-2.78, -0.79, 40.67], [-8.5, -1.34, 40.41], [-3.33, -3.67, 39.65], [-4.53, -1.29, 38.7], [-7.07, -0.22, 38.34], [-2.27, -1.8, 37.32], [-2.93, -4.45, 36.96], [-4.93, -0.5, 36.08], [-3.72, -2.89, 35.23], [-7.58, 0.78, 34.89], [-2.78, -0.8, 33.81], [-2.12, -6.05, 33.46], [-3.3, -3.66, 32.62], [-4.5, -1.27, 31.74], [-7.07, -0.23, 31.38], [-2.22, -1.77, 30.32], [-2.94, -4.38, 30.05], [-4.84, -0.46, 29.02], [-3.66, -2.84, 28.24], [-7.65, 0.7, 27.94], [-9.19, -3.96, 40.67], [-5.29, 0.24, 40.41], [-6.54, 2.67, 39.65], [-1.32, 0.29, 38.7], [-3.86, 1.36, 38.34], [-8.68, -4.97, 37.32], [-6.13, 1.89, 36.96], [-1.72, 1.08, 36.08], [-0.52, -1.3, 35.23], [-4.38, 2.37, 34.89], [-9.18, -3.97, 33.81], [-5.33, 0.28, 33.46], [-6.53, 2.66, 32.58], [-1.34, 0.32, 31.71], [-3.9, 1.41, 31.39], [-8.73, -5.01, 30.32], [-6.13, 1.82, 29.92], [-1.84, 1.04, 28.65], [-0.57, -1.4, 28.12], [-4.4, 2.63, 27.69], [-5.99, -2.37, 40.67], [-5.29, -7.68, 40.41], [-6.54, -5.25, 39.65], [-7.73, -2.88, 38.7], [-3.86, -6.56, 38.34], [-5.47, -3.38, 37.32], [-6.13, -6.03, 36.96], [-8.13, -2.09, 36.08], [-6.93, -4.47, 35.23], [-4.38, -5.55, 34.89], [-5.98, -2.39, 33.81], [-5.33, -7.64, 33.46], [-6.54, -5.26, 32.61], [-7.75, -2.89, 31.74], [-3.88, -6.55, 31.3], [-5.45, -3.36, 30.38], [-6.17, -5.99, 30.01], [-8.11, -2.1, 29.11], [-6.87, -4.38, 28.38], [-4.31, -5.43, 27.78]], "largest_force_eV_per_A": 0.038}, "notes_on_the_results": {"warnings": ["The Fermi level has reached r²SCAN's own conduction band, whose carriers hold it back, so the barriers are less sure. The edges are read just behind the relaxed atoms.", "A negative barrier's size isn't reliable, since the edges were corrected after the charge had settled, and the k-mesh misses the band's extremum. It means that there is little or no barrier, and that the other is about the gap.", "The joined cell has rearranged, moving an atom of O in SnO₂ by 2.6 Å, and another search could end elsewhere.", "The crystals have begun to react or mix, and the values include that. These atoms have lost at least half of their shortest bonds to their own crystal, and are bonded to the other: 3 O of SnO₂ (from Sn to Hf) and 1 O of SnO₂ (from Sn to Si)."]}, "run_times": ["structure search with the learned potential PET-MAD and D3 (180 atoms): 491 s on 16 vCPUs (Intel Xeon).", "r²SCAN+rVV10 potentials and edges of a bulk crystal in our DFT code (6 atoms): 6 s on 16 vCPUs (Intel Xeon).", "HSE06 band edges of a bulk crystal in our DFT code (6 atoms): 5 s on 16 vCPUs (AMD EPYC).", "r²SCAN+rVV10 relaxation of a slab in our DFT code, 7 runs (60 to 180 atoms): 43 to 833 s each on 16 vCPUs (AMD EPYC, Intel Xeon).", "r²SCAN+rVV10 single point of a slab in our DFT code, 3 runs (180 atoms): 222 to 307 s each on 60 vCPUs (AMD EPYC, Intel Xeon).", "r²SCAN+rVV10 single point of a slab in our DFT code, 4 runs (60 to 120 atoms): 46 to 142 s each on 16 vCPUs (AMD EPYC, Intel Xeon)."]}